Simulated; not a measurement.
{"formula": "KEuCuH4", "space_group": "P2_1/m", "property": "magnetic ground state among collinear orders", "method": {"name": "r²SCAN", "program": "dft", "known_error": "On compounds whose moments are Eu's in our tests, it told rightly whether a magnet has a net moment or is an antiferromagnet in 40 of 65, gave a net moment to 25 of the 51 antiferromagnets, and gave moments to all 6 that have no magnetic order. Its competing phases and elements may have used any of our builds. Put on one zero, their energies agreed within 0.13 meV per atom in nine of ten, but about one magnetic run in fifty ended in another state."}, "notes": ["The moments are spins alone, and a site's is that within a sphere whose radius is about 0.4 of its atom's shortest bond.", "r²SCAN can make the volume of a compound of divalent Eu 5% too small.", "r²SCAN puts europium's filled 4f states too high, so the real gap may be much wider than r²SCAN's."], "caution": "Some of these results are doubtful; see the notes after them.", "structure": {"cell": {"a": 5.363, "b": 5.408, "c": 7.543, "beta": 96.5}, "sites": [["K", "2e", 0.2378, 0.25, 0.4], ["Eu", "2e", 0.7189, 0.25, 0.9812], ["Cu", "2e", 0.204, 0.25, 0.8069], ["H", "2e", 0.2044, 0.25, 0.0258], ["H", "2e", 0.9265, 0.25, 0.703], ["H", "4f", 0.3863, 0.0169, 0.7719]], "relaxed_in": "r²SCAN", "starting_structure": "a guess, made by putting other elements into another crystal's structure, and relaxing or resizing it with learned potentials"}, "values": {"magnetic_order": "ferromagnetic", "kind_of_order_is_decided_in_this_method": false, "net_moment_μB_per_formula_unit": 7.0, "magnetisation_T": 0.75, "site_moments_μB": {"Eu": 6.7}, "list_of_orders": [{"order": "parallel spins", "energy_meV_per_magnetic_atom": 0}, {"order": "spins opposed in none of the Eu–Eu pairs at 3.61 Å, none at 4.04 Å and all at 7.54 Å", "energy_meV_per_magnetic_atom": 0.2}, {"order": "spins opposed in 1/4 of the Eu–Eu pairs at 3.61 Å, 1/4 at 4.04 Å and none at 7.54 Å", "energy_meV_per_magnetic_atom": 5.0}, {"order": "spins opposed in none of the Eu–Eu pairs at 3.61 Å, all at 4.04 Å and all at 7.54 Å", "energy_meV_per_magnetic_atom": 7.5}, {"order": "spins opposed in all of the Eu–Eu pairs at 3.61 Å, none at 4.04 Å and none at 7.54 Å", "energy_meV_per_magnetic_atom": 11.7}]}, "ground_state": {"method": "r²SCAN", "program": "dft", "energy_above_hull_meV_per_atom": 0}, "notes_on_the_results": {"notes": ["By their coarse meshes of k-points, the list's energies can be several meV off.", "The magnetic order is undecided, since the lowest states are too close to rank with confidence. One of them has opposed spins and no net moment, and the values are for another.", "This is the lowest state found from 13 collinear starts. The list's distances and energies, per Eu, are from rougher runs with fewer k-points, on the structure relaxed from parallel spins. With the full k-points, and relaxed only where that promised a gain, the best other state lies 0.2 meV per Eu higher. The gap depends on the order: in r²SCAN and on the same k-points, another state, with opposed spins and no net moment, has a gap that is 0.09 eV wider. The list leaves out further states, from +7.6 up."]}}